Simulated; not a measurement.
{"material": "I-42d AgGaS₂(101) on Ia-3 Pr₂O₃(100)", "family": "junctions of semiconductors and insulators", "design": {"substrate": "Pr2O3 Ia-3", "film": "AgGaS2", "fit": 1}, "method": "One abrupt interface between two stoichiometric slabs in vacuum, at 0 K, with the film strained to the substrate. Indices are on the axes of each space group's standard setting. Each crystal was relaxed beforehand in r²SCAN+rVV10 in VASP. The learned potential PET-MAD ranked its faces and endings, and with D3 chose the arrangement, and but for magnetic metals and some other magnets set the film's thinning and inner displacements and each slab's far face, which DFT holds as they are. r²SCAN+rVV10 in our DFT code (PAW, 480 eV, dipole correction) relaxed up to 6 Å on each side of the interface, and the same atoms of each slab alone, for up to three pairs of endings. The values are those of the pair with the highest work of separation less the cost of its two cuts, which is the potential's less what the bare slabs gain in DFT. Band edges are those of the unstrained bulk crystals in HSE06, plus any spin–orbit shift from r²SCAN in VASP, lined up by the atoms' potentials in each slab's middle, and followed to the interface along any field there.", "check_against_measurements": {"summary": "The valence offsets were compared with published measurements on 103 pairs, whatever face was measured, and the conduction offsets on 40, many of them derived from measured gaps. They were 0.91 and 0.93 eV off (root mean square). Half of the valence offsets were within 0.38 eV, but 19 missed by over 1 eV, and the worst by 3.9 eV. Sorted afterwards, those with a face that is said to be made neutral by a partly filled plane, or with a warning of a field, did no better than predicting no change, and those with a gap of over 6 eV were about 1.2 eV off. The work and the dipole are unchecked. About a fifth of the library was added after this comparison: most of its magnets, ordered alloys and semimetals, every crystal of over 24 atoms, and those with Pr, Nd or a noble gas.", "properties": {"valence offset": {"bar": "missed, with a mean error in a change of 0.92 eV, against a bar of 0.35 and 1.76 for predicting no change", "least_change_taken_as_resolved": "0.95 eV"}, "conduction offset": {"bar": "missed, with a mean error in a change of 0.70 eV, against a bar of 0.35 and 1.42 for predicting no change", "least_change_taken_as_resolved": "0.95 eV"}}}, "known_limit": "Our DFT code often warns that a k-mesh, which is shifted off Γ, lacks the crystal's symmetry. For 107 bulk crystals with that warning, the HSE06 gaps were within 0.1 eV of VASP's. Its effect on the slabs is untested.", "warnings": ["The 4f electrons of Pr are held in the core, as for a trivalent atom, by pslibrary's PAW files with an added f projector that was set by agreement with VASP.", "Only those faces of Pr₂O₃ that have small cells were tried, so it may have one of lower energy.", "In real Pr₂O₃, 4f levels can lie inside this gap, which may then be narrower by over 1 eV, with a higher valence edge, and neither code has them.", "Nothing tests how far the two crystals would react in time, or whether this interface could be grown. Other faces, endings or oxygen contents can give very different values."], "caution": "Some of these results are doubtful; see the notes after them.", "substrate": {"formula": "Pr2O3", "space_group": "Ia-3", "lattice_lengths_A": [11.216, 11.216, 11.216], "face": "(100)", "cells_in_the_ending": 1, "outer_planes_before_relaxing": "O₂, Pr₂ at 1.4 Å, Pr₂ at 1.7 Å, O₆ at 2.6 Å (the cut goes through a plane of O₈, and leaves it partly filled, with O₂)", "on_the_relaxed_bare_face": "each element's outermost atom lies at a depth of 0.0 Å for O and 1.3 Å for Pr", "hse06_gap_eV": 5.04, "r2scan_rvv10_gap_without_spin_orbit_coupling_eV": 4.01, "spin_orbit_coupling_included": true, "bare_ionisation_energy_eV": 5.51, "bare_electron_affinity_eV": 0.47}, "film": {"formula": "AgGaS2", "space_group": "I-42d", "lattice_lengths_A": [5.735, 5.735, 10.313], "face": "(101)", "cells_in_the_ending": 1, "outer_planes_before_relaxing": "S, Ga at 0.4 Å, S at 1.1 Å, Ga at 1.7 Å", "on_the_relaxed_bare_face": "each element's outermost atom lies at a depth of 0.0 Å for S, 1.0 Å for Ga and 3.1 Å for Ag", "note": "The lattice lengths are the unstrained crystal's, and the bare levels the strained film's.", "hse06_gap_eV": 2.27, "r2scan_rvv10_gap_without_spin_orbit_coupling_eV": 1.56, "spin_orbit_coupling_included": true, "bare_ionisation_energy_eV": 6.46, "bare_electron_affinity_eV": 4.19}, "fit": "4 cells of AgGaS₂(101) on 1 of Pr₂O₃(100), with [10-1] along [001], in 125.8 Å² and 320 atoms; the film is strained by −2.2% and −5.0% in the plane and +3.8% along its normal", "values": {"valence_offset_eV": 1.07, "conduction_offset_eV": -1.7, "work_of_separation_J_per_m2": 0.99, "shortest_distance_across_A": 1.8, "interface_dipole_eV": 2.02, "alignment": "straddling (type I), with the lower conduction edge in AgGaS₂ and the higher valence edge in AgGaS₂"}, "standard_errors": {"work_of_separation_J_per_m2": 0.07, "valence_offset_eV": 0.36, "conduction_offset_eV": 0.36, "interface_dipole_eV": 0.5, "shortest_distance_across_A": 0.13}, "definitions": {"valence_offset_eV": "The film's valence edge less the substrate's.", "conduction_offset_eV": "The film's conduction edge less the substrate's.", "work_of_separation_J_per_m2": "The energy to part the interface into two relaxed slabs, with the film still strained.", "shortest_distance_across_A": "The shortest distance between an atom of the substrate and one of the film.", "interface_dipole_eV": "How far joining raises the film's levels against the substrate's, from where a common vacuum level puts them.", "standard_errors": "Rough allowances for tied endings, a field in a slab, charge in r²SCAN's bands or a semimetal's gap on the k-mesh. They aren't statistical, and leave out the method's own error."}, "search": ["the learned potential PET-MAD, with D3's dispersion, relaxed 128 placings of 6 pairs of endings, and has a work of separation of 0.99 J/m² for this one", "Pr₂O₃ ends, before relaxing and in one cell of its face, in O₂, Pr₂ at 1.4 Å, Pr₂ at 1.7 Å, O₆ at 2.6 Å (the cut goes through a plane of O₈, and leaves it partly filled, with O₂)", "AgGaS₂ ends, before relaxing and in one cell of its face, in S, Ga at 0.4 Å, S at 1.1 Å, Ga at 1.7 Å", "the potential has no spin, and was given La in place of Pr"], "other_endings": ["in the same DFT with Pr₂O₃ ending in Pr₂, Pr₂ at 0.3 Å, O₈ at 1.3 Å, O₄ at 1.7 Å (the cut goes through a plane of Pr₄, and leaves it partly filled, with Pr₂) and AgGaS₂ ending in Ag, S at 0.6 Å, Ag at 1.3 Å, S at 2.1 Å, which ranks 0.01 J/m² behind: valence offset +0.35 eV, conduction offset −2.42 eV, dipole +3.02 eV and work of separation 1.13 J/m², with a bare ionisation energy of 3.48 eV for Pr₂O₃, a bare ionisation energy of 6.15 eV for AgGaS₂ and Ag–O nearest across (its joined cell's furthest atom, of Ag, moved 2.52 Å; less sure, for states deep in a bare slab's gap, a rearranged joined cell, a rearranged bare slab and the start of a reaction or of mixing)", "in the same DFT with Pr₂O₃ ending in O, Pr₂ at 1.4 Å, Pr₂ at 1.7 Å, O₇ at 2.7 Å (the cut goes through a plane of O₈, and leaves it partly filled, with O), which ranks 0.14 J/m² behind: valence offset −0.58 eV, conduction offset −3.35 eV, dipole +0.69 eV and work of separation 0.81 J/m², with a bare ionisation energy of 5.19 eV for Pr₂O₃ and Ga–O nearest across (its joined cell's furthest atom, of O, moved 1.93 Å; less sure, for states deep in a bare slab's gap, a rearranged joined cell and a rearranged bare slab)", "another pair of endings ties with the first, in this ranking or in the potential's alone, so its values could have come first"], "bonding": "shortest distance across 1.80 Å (Ga–O, the film's atom first); contacts within 1.17 times their covalent radii and 0.7 Å of both atoms' shortest: Ga–O 1.6 per nm² at 1.80 Å, S–Pr 4.8 per nm² at 2.92–3.44 Å", "structure": {"cell_A": [[11.216, 0.0, 0.0], [0.0, 11.216, 0.0], [0.0, 0.0, 64.0]], "symbols": "O O Pr Pr Pr Pr O O O O O O O O O O Pr Pr Pr Pr Pr Pr Pr Pr O O O O O O O O O O O O Pr Pr Pr Pr Pr Pr Pr Pr O O O O O O O O O O O O Pr Pr Pr Pr Pr Pr Pr Pr O O O O O O O O O O O O Pr Pr Pr Pr Pr Pr Pr Pr O O O O O O O O O O O O Pr Pr Pr Pr Pr Pr Pr Pr O O O O O O O O O O O O Pr Pr Pr Pr Pr Pr Pr Pr O O O O O O O O O O O O Pr Pr Pr Pr Pr Pr Pr Pr O O O O O O O O O O Pr Pr Pr Pr O O Ag S Ag S Ga S Ga S Ag S Ag S Ga S Ga S Ag S Ag S Ga S Ga S Ag S Ag S Ga S Ga S Ag S Ag S Ga S Ga S Ag S Ag S Ga S Ga S Ag S Ag S Ga S Ga S Ag S Ag S Ga S Ga S Ag S Ag S Ga S Ga S Ag S Ag S Ga S Ga S Ag S Ag S Ga S Ga S Ag S Ag S Ga S Ga S Ag S Ag S Ga S Ga S Ag S Ag S Ga S Ga S Ag S Ag S Ga S Ga S Ag S Ag S Ga S Ga S Ag S Ag S Ga S Ga S Ag S Ag S Ga S Ga S Ag S Ag S Ga S Ga S Ag S Ag S Ga S Ga S", "substrate_atoms": 160, "positions_from_the_learned_potential_A": [[1.6, 1.5, 6.94], [4.03, 9.74, 6.94], [5.06, 8.31, 8.06], [0.57, 2.93, 8.05], [2.81, 0.01, 8.14], [8.42, 5.61, 8.57], [1.39, 9.74, 9.5], [9.8, 3.87, 9.23], [7.04, 7.37, 9.23], [4.22, 1.48, 9.5], [1.64, 4.34, 9.48], [3.98, 6.88, 9.48], [7.07, 4.44, 9.88], [1.15, 1.52, 9.84], [9.77, 6.78, 9.88], [4.46, 9.7, 9.85], [8.38, 8.31, 10.98], [8.45, 2.92, 10.98], [2.88, 2.86, 10.82], [2.72, 8.37, 10.81], [5.41, 0.25, 10.94], [0.09, 5.29, 10.89], [0.2, 10.97, 10.93], [5.51, 5.93, 10.89], [9.94, 1.39, 12.09], [4.42, 4.26, 12.13], [6.88, 9.83, 12.09], [1.19, 6.97, 12.13], [3.94, 1.22, 12.44], [1.66, 10.01, 12.43], [7.31, 6.86, 12.38], [9.52, 4.35, 12.38], [4.25, 7.28, 12.53], [6.96, 1.65, 12.34], [9.87, 9.57, 12.34], [1.36, 3.95, 12.53], [2.8, 5.61, 13.45], [8.41, 0.0, 13.38], [10.88, 2.8, 13.78], [0.34, 8.41, 13.78], [5.94, 8.41, 13.78], [5.27, 2.8, 13.78], [8.41, 5.61, 14.12], [2.8, 0.0, 14.12], [6.97, 3.94, 15.01], [4.24, 9.54, 15.01], [1.37, 1.67, 15.01], [9.85, 7.28, 15.01], [7.28, 9.99, 15.15], [9.54, 1.23, 15.15], [3.94, 4.38, 15.15], [1.67, 6.83, 15.15], [1.23, 9.85, 15.45], [6.83, 6.97, 15.45], [4.38, 1.37, 15.45], [9.99, 4.24, 15.45], [2.8, 2.8, 16.58], [2.8, 8.41, 16.58], [8.41, 8.41, 16.58], [8.41, 2.8, 16.58], [0.0, 5.94, 16.58], [5.61, 10.88, 16.58], [5.61, 5.27, 16.58], [0.0, 0.34, 16.58], [4.38, 6.97, 17.72], [9.99, 9.85, 17.72], [1.23, 4.24, 17.72], [6.83, 1.37, 17.72], [9.54, 6.83, 18.02], [7.28, 4.38, 18.02], [1.67, 1.23, 18.02], [3.94, 9.99, 18.02], [9.85, 1.67, 18.16], [1.37, 7.28, 18.16], [4.24, 3.94, 18.16], [6.97, 9.54, 18.16], [8.41, 0.0, 19.05], [2.8, 5.61, 19.05], [5.27, 8.41, 19.39], [5.94, 2.8, 19.39], [0.34, 2.8, 19.39], [10.88, 8.41, 19.39], [2.8, 0.0, 19.72], [8.41, 5.61, 19.72], [1.37, 9.54, 20.62], [9.85, 3.94, 20.62], [6.97, 7.28, 20.62], [4.24, 1.67, 20.62], [1.67, 4.38, 20.75], [3.94, 6.83, 20.75], [9.54, 9.99, 20.75], [7.28, 1.23, 20.75], [6.83, 4.24, 21.06], [1.23, 1.37, 21.06], [9.99, 6.97, 21.06], [4.38, 9.85, 21.06], [8.41, 8.41, 22.19], [8.41, 2.8, 22.19], [2.8, 2.8, 22.19], [2.8, 8.41, 22.19], [5.61, 0.34, 22.19], [0.0, 5.27, 22.19], [0.0, 10.88, 22.19], [5.61, 5.94, 22.19], [9.99, 1.37, 23.32], [4.38, 4.24, 23.32], [6.83, 9.85, 23.32], [1.23, 6.97, 23.32], [3.94, 1.23, 23.63], [1.67, 9.99, 23.63], [7.28, 6.83, 23.63], [9.54, 4.38, 23.63], [4.24, 7.28, 23.77], [6.97, 1.67, 23.77], [9.85, 9.54, 23.77], [1.37, 3.94, 23.77], [2.8, 5.61, 24.66], [8.41, 0.0, 24.66], [10.91, 2.78, 25.04], [0.29, 8.41, 25.02], [5.91, 8.46, 25.07], [5.32, 2.79, 25.08], [8.38, 5.58, 25.32], [2.83, 0.0, 25.38], [6.99, 3.91, 26.32], [4.25, 9.59, 26.43], [1.37, 1.65, 26.41], [9.84, 7.25, 26.18], [7.23, 10.03, 26.38], [9.56, 1.21, 26.35], [3.89, 4.3, 26.42], [1.72, 6.91, 26.35], [1.24, 9.85, 26.66], [6.8, 6.96, 26.64], [4.4, 1.36, 26.75], [10.0, 4.2, 26.64], [2.84, 2.85, 27.89], [2.76, 8.36, 27.81], [8.35, 8.34, 27.89], [8.49, 2.87, 28.06], [11.2, 5.86, 27.78], [5.68, 10.92, 28.09], [5.68, 5.3, 27.92], [11.06, 0.26, 27.8], [4.19, 6.88, 28.82], [10.04, 9.73, 28.97], [1.5, 4.43, 28.83], [6.95, 1.34, 29.09], [9.64, 6.82, 29.15], [7.07, 4.15, 29.36], [9.9, 1.46, 29.31], [1.35, 7.3, 29.34], [4.22, 3.95, 29.45], [7.09, 9.66, 29.3], [8.55, 11.09, 30.4], [2.81, 5.7, 30.2], [5.77, 2.72, 30.59], [10.79, 8.13, 30.57], [9.65, 9.7, 31.86], [4.37, 0.73, 30.49], [8.04, 8.16, 56.57], [6.57, 0.79, 57.06], [10.92, 11.01, 55.92], [8.77, 9.92, 55.16], [6.95, 0.08, 54.97], [10.86, 7.18, 54.19], [9.09, 8.41, 53.48], [7.37, 1.4, 53.14], [11.2, 0.14, 52.13], [9.45, 9.6, 51.58], [7.74, 0.15, 51.0], [0.35, 7.04, 50.04], [9.86, 8.45, 49.65], [8.13, 1.57, 48.97], [6.4, 8.46, 48.3], [10.31, 9.83, 47.91], [8.52, 0.14, 46.94], [6.8, 9.6, 46.38], [10.7, 8.56, 45.8], [8.91, 1.43, 44.84], [7.21, 8.45, 44.45], [11.09, 9.98, 43.77], [9.35, 0.04, 43.1], [7.66, 9.83, 42.71], [0.27, 8.55, 41.74], [9.76, 6.79, 41.18], [8.05, 8.56, 40.6], [0.66, 9.84, 39.64], [10.17, 0.04, 39.25], [8.44, 9.98, 38.57], [6.71, 0.04, 37.9], [10.62, 7.03, 37.51], [8.6, 8.23, 36.75], [6.77, 1.35, 36.05], [10.88, 0.26, 35.34], [8.85, 10.02, 34.99], [7.15, 0.08, 34.19], [11.21, 7.35, 33.51], [9.26, 8.65, 33.3], [7.75, 1.73, 32.7], [2.43, 10.97, 56.57], [0.96, 3.59, 57.06], [5.31, 2.6, 55.92], [3.17, 1.5, 55.16], [1.34, 2.88, 54.97], [5.25, 9.98, 54.19], [3.48, 0.0, 53.48], [1.76, 4.21, 53.14], [5.59, 2.94, 52.13], [3.84, 1.19, 51.58], [2.13, 2.95, 51.0], [5.95, 9.84, 50.04], [4.25, 0.04, 49.65], [2.52, 4.38, 48.97], [0.79, 0.04, 48.3], [4.7, 1.42, 47.91], [2.92, 2.95, 46.94], [1.19, 1.19, 46.38], [5.09, 0.15, 45.8], [3.31, 4.23, 44.84], [1.6, 0.04, 44.45], [5.48, 1.57, 43.77], [3.75, 2.85, 43.1], [2.05, 1.42, 42.71], [5.88, 0.14, 41.74], [4.15, 9.6, 41.18], [2.44, 0.15, 40.6], [6.26, 1.43, 39.64], [4.56, 2.85, 39.25], [2.83, 1.57, 38.57], [1.1, 2.85, 37.9], [4.98, 9.87, 37.5], [3.29, 0.3, 36.36], [1.53, 3.81, 35.92], [4.99, 3.1, 35.33], [3.64, 1.28, 34.01], [1.81, 2.57, 33.99], [5.84, 9.99, 32.92], [3.99, 11.12, 32.07], [2.06, 4.41, 32.69], [8.04, 2.56, 56.57], [6.57, 6.4, 57.06], [10.92, 5.4, 55.92], [8.77, 4.31, 55.16], [6.95, 5.69, 54.97], [10.86, 1.57, 54.19], [9.09, 2.81, 53.48], [7.37, 7.01, 53.14], [11.2, 5.75, 52.13], [9.45, 3.99, 51.58], [7.74, 5.76, 51.0], [0.35, 1.43, 50.04], [9.86, 2.85, 49.65], [8.13, 7.18, 48.97], [6.4, 2.85, 48.3], [10.31, 4.23, 47.91], [8.52, 5.75, 46.94], [6.8, 3.99, 46.38], [10.7, 2.95, 45.8], [8.91, 7.04, 44.84], [7.21, 2.85, 44.45], [11.09, 4.38, 43.77], [9.35, 5.65, 43.1], [7.66, 4.23, 42.71], [0.27, 2.95, 41.74], [9.76, 1.19, 41.18], [8.05, 2.95, 40.6], [0.66, 4.23, 39.64], [10.17, 5.65, 39.25], [8.44, 4.38, 38.57], [6.71, 5.65, 37.9], [10.57, 1.46, 37.53], [8.73, 2.83, 36.48], [6.79, 6.79, 35.94], [0.17, 5.83, 35.48], [9.29, 4.5, 34.68], [7.46, 5.74, 34.02], [0.09, 1.41, 33.12], [9.54, 2.58, 33.66], [7.88, 7.13, 32.38], [2.43, 5.36, 56.57], [0.96, 9.2, 57.06], [5.31, 8.21, 55.92], [3.17, 7.11, 55.16], [1.34, 8.49, 54.97], [5.25, 4.38, 54.19], [3.48, 5.61, 53.48], [1.76, 9.82, 53.14], [5.59, 8.55, 52.13], [3.84, 6.79, 51.58], [2.13, 8.56, 51.0], [5.95, 4.23, 50.04], [4.25, 5.65, 49.65], [2.52, 9.98, 48.97], [0.79, 5.65, 48.3], [4.7, 7.03, 47.91], [2.92, 8.55, 46.94], [1.19, 6.79, 46.38], [5.09, 5.76, 45.8], [3.31, 9.84, 44.84], [1.6, 5.65, 44.45], [5.48, 7.18, 43.77], [3.75, 8.46, 43.1], [2.05, 7.03, 42.71], [5.88, 5.75, 41.74], [4.15, 3.99, 41.18], [2.44, 5.76, 40.6], [6.26, 7.04, 39.64], [4.56, 8.45, 39.25], [2.83, 7.18, 38.57], [1.1, 8.46, 37.9], [4.94, 4.28, 37.55], [3.14, 5.77, 36.43], [1.45, 9.74, 35.98], [5.44, 9.01, 35.2], [3.59, 7.38, 34.55], [1.76, 8.67, 33.95], [5.72, 4.45, 33.24], [3.75, 5.34, 33.75], [2.25, 9.64, 31.95]], "relaxed_positions_A": [[1.6, 1.5, 6.94], [4.03, 9.74, 6.94], [5.06, 8.31, 8.06], [0.57, 2.93, 8.05], [2.81, 0.01, 8.14], [8.42, 5.61, 8.57], [1.39, 9.74, 9.5], [9.8, 3.87, 9.23], [7.04, 7.37, 9.23], [4.22, 1.48, 9.5], [1.64, 4.34, 9.48], [3.98, 6.88, 9.48], [7.07, 4.44, 9.88], [1.15, 1.52, 9.84], [9.77, 6.78, 9.88], [4.46, 9.7, 9.85], [8.38, 8.31, 10.98], [8.45, 2.92, 10.98], [2.88, 2.86, 10.82], [2.72, 8.37, 10.81], [5.41, 0.25, 10.94], [0.09, 5.29, 10.89], [0.2, 10.97, 10.93], [5.51, 5.93, 10.89], [9.94, 1.39, 12.09], [4.42, 4.26, 12.13], [6.88, 9.83, 12.09], [1.19, 6.97, 12.13], [3.94, 1.22, 12.44], [1.66, 10.01, 12.43], [7.31, 6.86, 12.38], [9.52, 4.35, 12.38], [4.25, 7.28, 12.53], [6.96, 1.65, 12.34], [9.87, 9.57, 12.34], [1.36, 3.95, 12.53], [2.8, 5.61, 13.45], [8.41, 0.0, 13.38], [10.88, 2.8, 13.78], [0.34, 8.41, 13.78], [5.94, 8.41, 13.78], [5.27, 2.8, 13.78], [8.41, 5.61, 14.12], [2.8, 0.0, 14.12], [6.97, 3.94, 15.01], [4.24, 9.54, 15.01], [1.37, 1.67, 15.01], [9.85, 7.28, 15.01], [7.28, 9.99, 15.15], [9.54, 1.23, 15.15], [3.94, 4.38, 15.15], [1.67, 6.83, 15.15], [1.23, 9.85, 15.45], [6.83, 6.97, 15.45], [4.38, 1.37, 15.45], [9.99, 4.24, 15.45], [2.8, 2.8, 16.58], [2.8, 8.41, 16.58], [8.41, 8.41, 16.58], [8.41, 2.8, 16.58], [0.0, 5.94, 16.58], [5.61, 10.88, 16.58], [5.61, 5.27, 16.58], [0.0, 0.34, 16.58], [4.38, 6.97, 17.72], [9.99, 9.85, 17.72], [1.23, 4.24, 17.72], [6.83, 1.37, 17.72], [9.54, 6.83, 18.02], [7.28, 4.38, 18.02], [1.67, 1.23, 18.02], [3.94, 9.99, 18.02], [9.85, 1.67, 18.16], [1.37, 7.28, 18.16], [4.24, 3.94, 18.16], [6.97, 9.54, 18.16], [8.41, 0.0, 19.05], [2.8, 5.61, 19.05], [5.27, 8.41, 19.39], [5.94, 2.8, 19.39], [0.34, 2.8, 19.39], [10.88, 8.41, 19.39], [2.8, 0.0, 19.72], [8.41, 5.61, 19.72], [1.37, 9.54, 20.62], [9.85, 3.94, 20.62], [6.97, 7.28, 20.62], [4.24, 1.67, 20.62], [1.67, 4.38, 20.75], [3.94, 6.83, 20.75], [9.54, 9.99, 20.75], [7.28, 1.23, 20.75], [6.83, 4.24, 21.06], [1.23, 1.37, 21.06], [9.99, 6.97, 21.06], [4.38, 9.85, 21.06], [8.41, 8.41, 22.19], [8.41, 2.8, 22.19], [2.8, 2.8, 22.19], [2.8, 8.41, 22.19], [5.61, 0.34, 22.19], [0.0, 5.27, 22.19], [0.0, 10.88, 22.19], [5.61, 5.94, 22.19], [9.99, 1.37, 23.32], [4.38, 4.24, 23.32], [6.83, 9.85, 23.32], [1.23, 6.97, 23.32], [3.94, 1.23, 23.63], [1.67, 9.99, 23.63], [7.28, 6.83, 23.63], [9.54, 4.38, 23.63], [4.24, 7.28, 23.77], [6.97, 1.67, 23.77], [9.85, 9.54, 23.77], [1.37, 3.94, 23.77], [2.8, 5.61, 24.66], [8.41, 0.0, 24.66], [10.88, 2.8, 25.0], [0.31, 8.42, 24.98], [5.94, 8.44, 25.03], [5.31, 2.79, 25.02], [8.39, 5.58, 25.32], [2.84, -0.01, 25.39], [6.99, 3.91, 26.26], [4.26, 9.58, 26.42], [1.38, 1.64, 26.37], [9.84, 7.26, 26.15], [7.24, 10.04, 26.37], [9.54, 1.21, 26.34], [3.93, 4.35, 26.38], [1.69, 6.87, 26.33], [1.23, 9.85, 26.66], [6.81, 6.96, 26.64], [4.43, 1.35, 26.7], [10.0, 4.22, 26.64], [2.89, 2.88, 27.76], [2.74, 8.29, 27.73], [8.33, 8.34, 27.85], [8.5, 2.87, 27.99], [11.17, 5.91, 27.74], [5.71, 10.89, 27.99], [5.68, 5.27, 27.87], [11.07, 0.31, 27.74], [4.17, 6.81, 28.76], [10.04, 9.76, 28.91], [1.47, 4.42, 28.72], [6.96, 1.34, 29.02], [9.6, 6.84, 29.14], [7.1, 4.16, 29.31], [9.9, 1.51, 29.29], [1.33, 7.32, 29.35], [4.23, 3.89, 29.41], [7.09, 9.62, 29.29], [8.55, 11.1, 30.28], [2.77, 5.62, 30.07], [5.82, 2.7, 30.5], [10.75, 8.18, 30.48], [9.61, 9.76, 31.84], [4.42, 0.7, 30.46], [8.02, 8.18, 56.56], [6.55, 0.81, 57.05], [10.89, 11.03, 55.9], [8.75, 9.93, 55.15], [6.93, 0.1, 54.96], [10.84, 7.2, 54.17], [9.07, 8.43, 53.46], [7.35, 1.42, 53.12], [11.18, 0.16, 52.12], [9.43, 9.62, 51.56], [7.72, 0.17, 50.99], [0.33, 7.05, 50.03], [9.84, 8.47, 49.64], [8.11, 1.59, 48.96], [6.37, 8.47, 48.29], [10.28, 9.85, 47.9], [8.5, 0.16, 46.93], [6.78, 9.62, 46.36], [10.68, 8.58, 45.79], [8.89, 1.45, 44.83], [7.19, 8.47, 44.44], [11.07, 10.0, 43.76], [9.33, 0.06, 43.09], [7.64, 9.85, 42.7], [0.25, 8.57, 41.73], [9.74, 6.81, 41.16], [8.03, 8.58, 40.59], [0.64, 9.86, 39.63], [10.15, 0.06, 39.24], [8.42, 10.0, 38.56], [6.69, 0.06, 37.89], [10.61, 7.04, 37.49], [8.58, 8.25, 36.72], [6.79, 1.35, 36.02], [10.93, 0.25, 35.33], [8.87, 10.04, 34.96], [7.16, 0.07, 34.16], [11.2, 7.38, 33.44], [9.25, 8.69, 33.23], [7.75, 1.68, 32.6], [2.41, 10.99, 56.56], [0.94, 3.61, 57.05], [5.29, 2.62, 55.9], [3.15, 1.52, 55.15], [1.32, 2.9, 54.96], [5.23, 10.0, 54.17], [3.46, 0.02, 53.46], [1.74, 4.23, 53.12], [5.57, 2.96, 52.12], [3.82, 1.2, 51.56], [2.11, 2.97, 50.99], [5.93, 9.86, 50.03], [4.23, 0.06, 49.64], [2.5, 4.39, 48.96], [0.77, 0.06, 48.29], [4.68, 1.44, 47.9], [2.9, 2.96, 46.93], [1.17, 1.2, 46.36], [5.07, 0.17, 45.79], [3.29, 4.25, 44.83], [1.58, 0.06, 44.44], [5.46, 1.59, 43.76], [3.73, 2.87, 43.09], [2.03, 1.44, 42.7], [5.86, 0.16, 41.73], [4.13, 9.62, 41.16], [2.42, 0.17, 40.59], [6.24, 1.45, 39.63], [4.54, 2.86, 39.24], [2.81, 1.59, 38.56], [1.08, 2.87, 37.89], [4.94, 9.91, 37.51], [3.28, 0.37, 36.32], [1.54, 3.84, 35.91], [5.0, 3.09, 35.37], [3.63, 1.34, 34.0], [1.82, 2.63, 33.95], [5.81, 9.99, 32.95], [4.01, 11.13, 32.03], [2.04, 4.5, 32.66], [8.02, 2.58, 56.56], [6.55, 6.41, 57.05], [10.89, 5.42, 55.9], [8.75, 4.33, 55.15], [6.93, 5.7, 54.96], [10.84, 1.59, 54.17], [9.07, 2.82, 53.46], [7.35, 7.03, 53.12], [11.18, 5.76, 52.12], [9.43, 4.01, 51.56], [7.72, 5.78, 50.99], [0.33, 1.45, 50.03], [9.84, 2.86, 49.64], [8.11, 7.2, 48.96], [6.37, 2.87, 48.29], [10.28, 4.24, 47.9], [8.5, 5.77, 46.93], [6.78, 4.01, 46.36], [10.68, 2.97, 45.79], [8.89, 7.05, 44.83], [7.19, 2.86, 44.44], [11.07, 4.39, 43.76], [9.33, 5.67, 43.09], [7.64, 4.24, 42.7], [0.25, 2.96, 41.73], [9.74, 1.2, 41.16], [8.03, 2.97, 40.59], [0.64, 4.25, 39.63], [10.15, 5.67, 39.24], [8.42, 4.39, 38.56], [6.69, 5.67, 37.89], [10.56, 1.48, 37.51], [8.71, 2.89, 36.48], [6.77, 6.78, 35.92], [0.13, 5.85, 35.41], [9.25, 4.47, 34.62], [7.42, 5.75, 33.99], [0.11, 1.43, 33.12], [9.53, 2.64, 33.47], [7.84, 7.16, 32.37], [2.41, 5.38, 56.56], [0.94, 9.22, 57.05], [5.29, 8.23, 55.9], [3.15, 7.13, 55.15], [1.32, 8.51, 54.96], [5.23, 4.39, 54.17], [3.46, 5.63, 53.46], [1.74, 9.83, 53.12], [5.57, 8.57, 52.12], [3.82, 6.81, 51.56], [2.11, 8.58, 50.99], [5.93, 4.25, 50.03], [4.23, 5.67, 49.64], [2.5, 10.0, 48.96], [0.77, 5.67, 48.29], [4.68, 7.05, 47.9], [2.9, 8.57, 46.93], [1.17, 6.81, 46.36], [5.07, 5.78, 45.79], [3.29, 9.86, 44.83], [1.58, 5.67, 44.44], [5.46, 7.2, 43.76], [3.73, 8.47, 43.09], [2.03, 7.05, 42.7], [5.86, 5.77, 41.73], [4.13, 4.01, 41.16], [2.42, 5.78, 40.59], [6.24, 7.05, 39.63], [4.54, 8.47, 39.24], [2.81, 7.2, 38.56], [1.08, 8.47, 37.89], [4.9, 4.31, 37.55], [3.12, 5.83, 36.4], [1.48, 9.74, 35.98], [5.42, 9.04, 35.23], [3.58, 7.4, 34.51], [1.73, 8.71, 33.93], [5.7, 4.39, 33.25], [3.78, 5.39, 33.67], [2.18, 9.77, 31.99]], "largest_force_eV_per_A": 0.026}, "notes_on_the_results": {"warnings": ["Alone, the slab of Pr₂O₃ has states deep in its gap, as a face that isn't fully reconstructed does. Its bare levels, the dipole and the work may therefore be far from a real surface's, and so may the line-up where the crystals hardly bond.", "The joined cell has rearranged, moving an atom of O in Pr₂O₃ by 3.3 Å, and another search could end elsewhere.", "Alone, the slab of Pr₂O₃ has rearranged, moving an atom of O by 3.0 Å, much as in the joined cell. Its bare levels are that slab's, and the work is measured against it."]}, "run_times": ["structure search with the learned potential PET-MAD and D3 (320 atoms): 2,494 s on 16 vCPUs (AMD EPYC).", "r²SCAN+rVV10 potentials and edges of a bulk crystal in our DFT code, 2 runs (8 to 40 atoms): 6 to 12 s each on 16 vCPUs (AMD EPYC).", "HSE06 band edges of a bulk crystal in our DFT code (40 atoms): 119 s on 60 vCPUs (AMD EPYC).", "HSE06 band edges of a bulk crystal in our DFT code (8 atoms): 11 s on 16 vCPUs (AMD EPYC).", "r²SCAN+rVV10 relaxation of a slab in our DFT code, 4 runs (320 atoms): 1,553 to 4,440 s each on 60 vCPUs (AMD EPYC, Intel Xeon).", "r²SCAN+rVV10 single point of a slab in our DFT code, 3 runs (320 atoms): 423 to 1,128 s each on 60 vCPUs (AMD EPYC, Intel Xeon).", "r²SCAN+rVV10 relaxation of a slab in our DFT code, 5 runs (160 atoms): 245 to 847 s each on 16 vCPUs (AMD EPYC, Intel Xeon).", "r²SCAN+rVV10 single point of a slab in our DFT code, 5 runs (160 atoms): 118 to 170 s each on 16 vCPUs (AMD EPYC, Intel Xeon)."]}